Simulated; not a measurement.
{"material": "P6₃/mmc MoSe₂(0001) on Fm-3m BaF₂(111)", "family": "junctions of semiconductors and insulators", "design": {"substrate": "BaF2", "film": "MoSe2", "fit": 1}, "method": "One abrupt interface between two stoichiometric slabs in vacuum, at 0 K, with the film strained to the substrate. Indices are on the axes of each space group's standard setting. Each crystal was relaxed beforehand in r²SCAN+rVV10 in VASP. The learned potential PET-MAD ranked its faces and endings, and with D3 chose the arrangement, and but for magnetic metals and some other magnets set the film's thinning and inner displacements and each slab's far face, which DFT holds as they are. r²SCAN+rVV10 in our DFT code (PAW, 480 eV, dipole correction) relaxed up to 6 Å on each side of the interface, and the same atoms of each slab alone, for up to three pairs of endings. The values are those of the pair with the highest work of separation less the cost of its two cuts, which is the potential's less what the bare slabs gain in DFT. Band edges are those of the unstrained bulk crystals in HSE06, plus any spin–orbit shift from r²SCAN in VASP, lined up by the atoms' potentials in each slab's middle, and followed to the interface along any field there.", "check_against_measurements": {"summary": "The valence offsets were compared with published measurements on 103 pairs, whatever face was measured, and the conduction offsets on 40, many of them derived from measured gaps. They were 0.91 and 0.93 eV off (root mean square). Half of the valence offsets were within 0.38 eV, but 19 missed by over 1 eV, and the worst by 3.9 eV. Sorted afterwards, those with a face that is said to be made neutral by a partly filled plane, or with a warning of a field, did no better than predicting no change, and those with a gap of over 6 eV were about 1.2 eV off. The work and the dipole are unchecked. About a fifth of the library was added after this comparison: most of its magnets, ordered alloys and semimetals, every crystal of over 24 atoms, and those with Pr, Nd or a noble gas.", "properties": {"valence offset": {"bar": "missed, with a mean error in a change of 0.92 eV, against a bar of 0.35 and 1.76 for predicting no change", "least_change_taken_as_resolved": "0.95 eV"}, "conduction offset": {"bar": "missed, with a mean error in a change of 0.70 eV, against a bar of 0.35 and 1.42 for predicting no change", "least_change_taken_as_resolved": "0.95 eV"}}}, "known_limit": "Our DFT code often warns that a k-mesh, which is shifted off Γ, lacks the crystal's symmetry. For 107 bulk crystals with that warning, the HSE06 gaps were within 0.1 eV of VASP's. Its effect on the slabs is untested.", "warnings": ["Nothing tests how far the two crystals would react in time, or whether this interface could be grown. Other faces, endings or oxygen contents can give very different values."], "substrate": {"formula": "BaF2", "space_group": "Fm-3m", "lattice_lengths_A": [6.155, 6.155, 6.155], "face": "(111)", "cells_in_the_ending": 1, "outer_planes_before_relaxing": "F, Ba at 0.9 Å, F at 1.8 Å", "on_the_relaxed_bare_face": "each element's outermost atom lies at a depth of 0.0 Å for F and 0.8 Å for Ba", "hse06_gap_eV": 8.84, "r2scan_rvv10_gap_without_spin_orbit_coupling_eV": 7.31, "spin_orbit_coupling_included": true, "bare_ionisation_energy_eV": 8.92, "bare_electron_affinity_eV": 0.08}, "film": {"formula": "MoSe2", "space_group": "P6_3/mmc", "lattice_lengths_A": [3.31, 3.31, 13.126], "face": "(0001)", "cells_in_the_ending": 1, "outer_planes_before_relaxing": "Se, Mo at 1.7 Å", "on_the_relaxed_bare_face": "each element's outermost atom lies at a depth of 0.0 Å for Se and 1.7 Å for Mo", "note": "The lattice lengths are the unstrained crystal's, and the bare levels the strained film's.", "hse06_gap_eV": 1.4, "r2scan_rvv10_gap_without_spin_orbit_coupling_eV": 1.0, "spin_orbit_coupling_included": true, "bare_ionisation_energy_eV": 5.37, "bare_electron_affinity_eV": 3.97}, "fit": "7 cells of MoSe₂(0001) on 4 of BaF₂(111), with [1-540] along [10-1], in 65.6 Å² and 156 atoms; the film is strained by −0.6% and −0.6% in the plane and +0.6% along its normal", "values": {"valence_offset_eV": 3.65, "conduction_offset_eV": -3.78, "work_of_separation_J_per_m2": 0.27, "shortest_distance_across_A": 3.07, "interface_dipole_eV": 0.1, "alignment": "straddling (type I), with the lower conduction edge in MoSe₂ and the higher valence edge in MoSe₂"}, "standard_errors": {}, "definitions": {"valence_offset_eV": "The film's valence edge less the substrate's.", "conduction_offset_eV": "The film's conduction edge less the substrate's.", "work_of_separation_J_per_m2": "The energy to part the interface into two relaxed slabs, with the film still strained.", "shortest_distance_across_A": "The shortest distance between an atom of the substrate and one of the film.", "interface_dipole_eV": "How far joining raises the film's levels against the substrate's, from where a common vacuum level puts them."}, "search": ["the learned potential PET-MAD, with D3's dispersion, relaxed 32 placings, and has a work of separation of 0.35 J/m² for this one", "BaF₂ ends, before relaxing and in one cell of its face, in F, Ba at 0.9 Å, F at 1.8 Å", "MoSe₂ ends, before relaxing and in one cell of its face, in Se, Mo at 1.7 Å"], "other_endings": [], "bonding": "shortest distance across 3.07 Å (Se–F, the film's atom first); contacts within 1.17 times their covalent radii and 0.7 Å of both atoms' shortest: Se–Ba 1.5 per nm² at 3.72 Å", "structure": {"cell_A": [[8.705, 0.0, 0.0], [-4.352, 7.539, 0.0], [0.0, 0.0, 60.48]], "symbols": "F Ba F F Ba F F Ba F F Ba F F Ba F F Ba F F Ba F F Ba F F Ba F F Ba F F Ba F F Ba F F Ba F F Ba F F Ba F F Ba F F Ba F F Ba F F Ba F F Ba F F Ba F F Ba F F Ba F F Ba F Se Mo Se Se Mo Se Se Mo Se Se Mo Se Se Mo Se Se Mo Se Se Mo Se Se Mo Se Se Mo Se Se Mo Se Se Mo Se Se Mo Se Se Mo Se Se Mo Se Se Mo Se Se Mo Se Se Mo Se Se Mo Se Se Mo Se Se Mo Se Se Mo Se Se Mo Se Se Mo Se Se Mo Se Se Mo Se Se Mo Se Se Mo Se Se Mo Se", "substrate_atoms": 72, "positions_from_the_learned_potential_A": [[4.35, 7.54, 7.54], [2.17, 1.25, 8.37], [-0.0, 2.51, 9.28], [2.18, 1.26, 11.01], [-0.0, 2.51, 11.92], [0.0, 0.0, 12.82], [0.0, 2.51, 14.6], [0.0, 0.0, 15.49], [2.18, 1.26, 16.38], [0.0, 0.0, 18.15], [2.18, 1.26, 19.04], [0.0, 2.51, 19.93], [2.18, 1.26, 21.71], [-0.01, 2.51, 22.61], [4.35, 7.54, 23.52], [-0.02, 2.51, 25.25], [-0.0, 0.0, 26.17], [2.2, 1.27, 26.93], [6.53, 3.77, 7.54], [-0.0, 5.02, 8.37], [-2.18, 6.28, 9.28], [0.0, 5.03, 11.01], [-2.18, 6.28, 11.92], [-2.18, 3.77, 12.82], [-2.18, 6.28, 14.6], [-2.18, 3.77, 15.49], [0.0, 5.03, 16.38], [-2.18, 3.77, 18.15], [0.0, 5.03, 19.04], [-2.18, 6.28, 19.93], [0.0, 5.03, 21.71], [-2.18, 6.28, 22.61], [6.53, 3.77, 23.52], [-2.18, 6.28, 25.27], [6.52, 3.76, 26.17], [0.01, 5.0, 26.95], [0.0, 7.54, 7.54], [6.53, 1.25, 8.37], [4.35, 2.51, 9.28], [6.53, 1.26, 11.01], [4.35, 2.51, 11.92], [4.35, -0.0, 12.82], [4.35, 2.51, 14.6], [4.35, -0.0, 15.49], [6.53, 1.26, 16.38], [4.35, -0.0, 18.15], [6.53, 1.26, 19.04], [4.35, 2.51, 19.93], [6.53, 1.26, 21.71], [4.35, 2.51, 22.61], [-0.0, 7.53, 23.52], [4.37, 2.5, 25.25], [0.01, 7.53, 26.17], [6.53, 1.25, 27.0], [2.18, 3.77, 7.54], [4.35, 5.02, 8.37], [2.18, 6.28, 9.28], [4.35, 5.03, 11.01], [2.17, 6.28, 11.92], [2.18, 3.77, 12.82], [2.18, 6.28, 14.6], [2.18, 3.77, 15.49], [4.35, 5.03, 16.38], [2.18, 3.77, 18.15], [4.35, 5.03, 19.04], [2.18, 6.28, 19.93], [4.35, 5.03, 21.71], [2.17, 6.28, 22.61], [2.18, 3.77, 23.5], [2.18, 6.3, 25.25], [2.17, 3.77, 26.13], [4.32, 5.03, 26.95], [4.09, 3.47, 52.94], [4.71, 1.68, 51.28], [4.09, 3.47, 49.62], [4.71, 1.68, 46.33], [4.09, 3.47, 44.67], [4.71, 1.68, 43.0], [4.08, 3.47, 39.74], [4.7, 1.68, 38.07], [4.08, 3.47, 36.4], [4.71, 1.69, 33.18], [4.09, 3.48, 31.52], [4.7, 1.68, 29.86], [1.61, 5.63, 52.94], [2.23, 3.83, 51.28], [1.61, 5.63, 49.62], [2.23, 3.83, 46.33], [1.6, 5.63, 44.67], [2.22, 3.83, 43.0], [1.59, 5.62, 39.74], [2.21, 3.83, 38.07], [1.59, 5.62, 36.4], [2.22, 3.84, 33.17], [1.6, 5.63, 31.52], [2.22, 3.83, 29.86], [0.99, 2.4, 52.94], [1.61, 0.6, 51.28], [0.98, 2.39, 49.62], [1.6, 0.6, 46.33], [0.98, 2.4, 44.67], [1.6, 0.6, 43.0], [0.97, 2.39, 39.74], [1.59, 0.6, 38.07], [0.97, 2.39, 36.4], [1.59, 0.61, 33.18], [0.97, 2.4, 31.52], [1.59, 0.6, 29.88], [3.47, 0.24, 52.94], [-0.26, 5.98, 51.28], [3.47, 0.24, 49.62], [-0.26, 5.98, 46.33], [3.47, 0.24, 44.67], [-0.26, 5.99, 43.0], [3.46, 0.24, 39.74], [-0.27, 5.98, 38.07], [3.46, 0.24, 36.4], [-0.26, 5.99, 33.18], [3.46, 0.25, 31.53], [-0.27, 6.0, 29.87], [-1.5, 4.55, 52.94], [-0.88, 2.75, 51.28], [-1.5, 4.55, 49.62], [-0.88, 2.75, 46.33], [-1.51, 4.55, 44.67], [-0.88, 2.76, 43.0], [-1.52, 4.55, 39.74], [-0.89, 2.75, 38.07], [-1.52, 4.55, 36.4], [-0.89, 2.75, 33.18], [-1.51, 4.55, 31.53], [-0.89, 2.76, 29.86], [6.58, 1.32, 52.94], [2.85, 7.06, 51.28], [6.58, 1.32, 49.62], [2.85, 7.06, 46.33], [6.58, 1.32, 44.67], [2.85, 7.06, 43.0], [6.57, 1.32, 39.74], [2.84, 7.06, 38.07], [6.57, 1.32, 36.4], [2.84, 7.07, 33.18], [6.57, 1.32, 31.51], [2.85, 7.06, 29.86], [4.72, 6.7, 52.94], [5.34, 4.91, 51.28], [4.71, 6.7, 49.62], [5.33, 4.91, 46.33], [4.71, 6.7, 44.67], [5.33, 4.91, 43.0], [4.7, 6.7, 39.74], [5.32, 4.91, 38.07], [4.7, 6.7, 36.4], [5.33, 4.91, 33.18], [4.71, 6.7, 31.53], [5.34, 4.91, 29.87]], "relaxed_positions_A": [[4.35, 7.54, 7.54], [2.17, 1.25, 8.37], [-0.0, 2.51, 9.28], [2.18, 1.26, 11.01], [-0.0, 2.51, 11.92], [0.0, 0.0, 12.82], [0.0, 2.51, 14.6], [0.0, 0.0, 15.49], [2.18, 1.26, 16.38], [0.0, 0.0, 18.15], [2.18, 1.26, 19.04], [0.0, 2.51, 19.93], [2.18, 1.26, 21.71], [-0.0, 2.51, 22.6], [4.35, 7.54, 23.52], [-0.02, 2.51, 25.24], [-0.0, 0.01, 26.16], [2.2, 1.28, 26.92], [6.53, 3.77, 7.54], [-0.0, 5.02, 8.37], [-2.18, 6.28, 9.28], [0.0, 5.03, 11.01], [-2.18, 6.28, 11.92], [-2.18, 3.77, 12.82], [-2.18, 6.28, 14.6], [-2.18, 3.77, 15.49], [0.0, 5.03, 16.38], [-2.18, 3.77, 18.15], [0.0, 5.03, 19.04], [-2.18, 6.28, 19.93], [0.0, 5.03, 21.71], [-2.18, 6.28, 22.61], [6.53, 3.77, 23.52], [-2.18, 6.28, 25.27], [6.52, 3.76, 26.17], [0.01, 5.0, 26.94], [0.0, 7.54, 7.54], [6.53, 1.25, 8.37], [4.35, 2.51, 9.28], [6.53, 1.26, 11.01], [4.35, 2.51, 11.92], [4.35, 0.0, 12.82], [4.35, 2.51, 14.6], [4.35, 0.0, 15.49], [6.53, 1.26, 16.38], [4.35, 0.0, 18.15], [6.53, 1.26, 19.04], [4.35, 2.51, 19.93], [6.53, 1.26, 21.71], [4.35, 2.51, 22.6], [-0.0, 7.54, 23.52], [4.37, 2.5, 25.24], [0.01, 7.53, 26.16], [6.53, 1.26, 26.99], [2.18, 3.77, 7.54], [4.35, 5.02, 8.37], [2.18, 6.28, 9.28], [4.35, 5.03, 11.01], [2.17, 6.28, 11.92], [2.18, 3.77, 12.82], [2.18, 6.28, 14.6], [2.18, 3.77, 15.49], [4.35, 5.03, 16.38], [2.18, 3.77, 18.15], [4.35, 5.03, 19.04], [2.18, 6.28, 19.93], [4.35, 5.03, 21.71], [2.18, 6.28, 22.6], [2.18, 3.77, 23.5], [2.18, 6.3, 25.24], [2.18, 3.77, 26.13], [4.32, 5.03, 26.94], [4.1, 3.48, 52.95], [4.72, 1.68, 51.29], [4.1, 3.48, 49.63], [4.72, 1.68, 46.35], [4.09, 3.48, 44.68], [4.72, 1.68, 43.01], [4.08, 3.47, 39.75], [4.71, 1.68, 38.08], [4.08, 3.47, 36.42], [4.71, 1.68, 33.17], [4.09, 3.48, 31.5], [4.7, 1.68, 29.84], [1.61, 5.63, 52.95], [2.23, 3.83, 51.29], [1.61, 5.63, 49.63], [2.23, 3.84, 46.35], [1.61, 5.63, 44.68], [2.23, 3.84, 43.01], [1.6, 5.63, 39.75], [2.22, 3.83, 38.08], [1.6, 5.63, 36.42], [2.22, 3.83, 33.16], [1.6, 5.63, 31.5], [2.22, 3.83, 29.85], [0.99, 2.4, 52.95], [1.61, 0.6, 51.29], [0.99, 2.4, 49.63], [1.61, 0.6, 46.35], [0.99, 2.4, 44.68], [1.61, 0.61, 43.01], [0.98, 2.4, 39.75], [1.6, 0.6, 38.08], [0.98, 2.4, 36.42], [1.59, 0.61, 33.18], [0.97, 2.4, 31.5], [1.59, 0.59, 29.85], [3.48, 0.25, 52.95], [-0.26, 5.99, 51.29], [3.47, 0.24, 49.63], [-0.26, 5.99, 46.35], [3.47, 0.25, 44.68], [-0.26, 5.99, 43.01], [3.46, 0.24, 39.75], [-0.27, 5.99, 38.08], [3.46, 0.24, 36.42], [-0.26, 5.99, 33.18], [3.46, 0.25, 31.52], [-0.27, 6.0, 29.85], [-1.5, 4.55, 52.95], [-0.88, 2.76, 51.29], [-1.5, 4.55, 49.63], [-0.88, 2.76, 46.35], [-1.5, 4.55, 44.68], [-0.88, 2.76, 43.01], [-1.51, 4.55, 39.75], [-0.89, 2.76, 38.08], [-1.51, 4.55, 36.42], [-0.89, 2.75, 33.17], [-1.51, 4.55, 31.51], [-0.89, 2.76, 29.84], [6.59, 1.32, 52.95], [2.85, 7.07, 51.29], [6.58, 1.32, 49.63], [2.85, 7.07, 46.35], [6.58, 1.32, 44.68], [2.85, 7.07, 43.01], [6.57, 1.32, 39.75], [2.84, 7.06, 38.08], [6.57, 1.32, 36.42], [2.84, 7.07, 33.17], [6.57, 1.32, 31.5], [2.85, 7.06, 29.84], [4.72, 6.71, 52.95], [5.34, 4.91, 51.29], [4.72, 6.71, 49.63], [5.34, 4.91, 46.35], [4.72, 6.71, 44.68], [5.34, 4.91, 43.01], [4.71, 6.71, 39.75], [5.33, 4.91, 38.08], [4.71, 6.71, 36.42], [5.33, 4.91, 33.18], [4.71, 6.7, 31.52], [5.34, 4.91, 29.85]], "largest_force_eV_per_A": 0.009}, "run_times": ["structure search with the learned potential PET-MAD and D3 (156 atoms): 177 s on 16 vCPUs (AMD EPYC).", "r²SCAN+rVV10 potentials and edges of a bulk crystal in our DFT code, 2 runs (3 to 6 atoms): 5 to 10 s each on 16 vCPUs (AMD EPYC).", "HSE06 band edges of a bulk crystal in our DFT code, 2 runs (3 to 6 atoms): 6 to 9 s each on 16 vCPUs (AMD EPYC).", "r²SCAN+rVV10 relaxation of a slab in our DFT code, 3 runs (72 to 156 atoms): 25 to 205 s each on 16 vCPUs (AMD EPYC).", "r²SCAN+rVV10 single point of a slab in our DFT code, 3 runs (72 to 156 atoms): 55 to 588 s each on 16 vCPUs (AMD EPYC, Intel Xeon)."]}